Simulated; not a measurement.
{"material": "I4/mmm SnF₄(001) on Pnma PrScO₃(101)", "family": "junctions of semiconductors and insulators", "design": {"substrate": "PrScO3", "film": "SnF4", "fit": 1}, "method": "One abrupt interface between two stoichiometric slabs in vacuum, at 0 K, with the film strained to the substrate. Indices are on the axes of each space group's standard setting. Each crystal was relaxed beforehand in r²SCAN+rVV10 in VASP. The learned potential PET-MAD ranked its faces and endings, and with D3 chose the arrangement, and but for magnetic metals and some other magnets set the film's thinning and inner displacements and each slab's far face, which DFT holds as they are. r²SCAN+rVV10 in our DFT code (PAW, 480 eV, dipole correction) relaxed up to 6 Å on each side of the interface, and the same atoms of each slab alone, for up to three pairs of endings. The values are those of the pair with the highest work of separation less the cost of its two cuts, which is the potential's less what the bare slabs gain in DFT. Band edges are those of the unstrained bulk crystals in HSE06, plus any spin–orbit shift from r²SCAN in VASP, lined up by the atoms' potentials in each slab's middle, and followed to the interface along any field there.", "check_against_measurements": {"summary": "The valence offsets were compared with published measurements on 103 pairs, whatever face was measured, and the conduction offsets on 40, many of them derived from measured gaps. They were 0.91 and 0.93 eV off (root mean square). Half of the valence offsets were within 0.38 eV, but 19 missed by over 1 eV, and the worst by 3.9 eV. Sorted afterwards, those with a face that is said to be made neutral by a partly filled plane, or with a warning of a field, did no better than predicting no change, and those with a gap of over 6 eV were about 1.2 eV off. The work and the dipole are unchecked. About a fifth of the library was added after this comparison: most of its magnets, ordered alloys and semimetals, every crystal of over 24 atoms, and those with Pr, Nd or a noble gas.", "properties": {"valence offset": {"bar": "missed, with a mean error in a change of 0.92 eV, against a bar of 0.35 and 1.76 for predicting no change", "least_change_taken_as_resolved": "0.95 eV"}, "conduction offset": {"bar": "missed, with a mean error in a change of 0.70 eV, against a bar of 0.35 and 1.42 for predicting no change", "least_change_taken_as_resolved": "0.95 eV"}}}, "known_limit": "Our DFT code often warns that a k-mesh, which is shifted off Γ, lacks the crystal's symmetry. For 107 bulk crystals with that warning, the HSE06 gaps were within 0.1 eV of VASP's. Its effect on the slabs is untested.", "warnings": ["The 4f electrons of Pr are held in the core, as for a trivalent atom, by pslibrary's PAW files with an added f projector that was set by agreement with VASP.", "In real PrScO₃, 4f levels can lie inside this gap, which may then be narrower by over 1 eV, with a higher valence edge, and neither code has them.", "Nothing tests how far the two crystals would react in time, or whether this interface could be grown. Other faces, endings or oxygen contents can give very different values."], "caution": "Some of these results are doubtful; see the notes after them.", "substrate": {"formula": "PrScO3", "space_group": "Pnma", "lattice_lengths_A": [5.805, 8.038, 5.608], "face": "(101)", "cells_in_the_ending": 1, "outer_planes_before_relaxing": "O, Pr₂O₄ at 1.4 Å, Pr₂ at 1.7 Å, O₄ at 3.1 Å (the cut goes through a plane of O₄, and leaves it partly filled, with O)", "on_the_relaxed_bare_face": "each element's outermost atom lies at a depth of 0.0 Å for O, 0.9 Å for Pr and 3.2 Å for Sc", "hse06_gap_eV": 6.07, "r2scan_rvv10_gap_without_spin_orbit_coupling_eV": 4.87, "spin_orbit_coupling_included": true, "bare_ionisation_energy_eV": 6.25, "bare_electron_affinity_eV": 0.19}, "film": {"formula": "SnF4", "space_group": "I4/mmm", "lattice_lengths_A": [4.065, 4.065, 7.606], "face": "(001)", "cells_in_the_ending": 1, "outer_planes_before_relaxing": "F, SnF₂ at 1.9 Å", "on_the_relaxed_bare_face": "each element's outermost atom lies at a depth of 0.0 Å for F and 1.9 Å for Sn", "note": "The lattice lengths are the unstrained crystal's, and the bare levels the strained film's.", "hse06_gap_eV": 5.54, "r2scan_rvv10_gap_without_spin_orbit_coupling_eV": 4.07, "spin_orbit_coupling_included": true, "bare_ionisation_energy_eV": 12.58, "bare_electron_affinity_eV": 7.04}, "fit": "4 cells of SnF₄(001) on 1 of PrScO₃(101), with [010] along [010], in 64.9 Å² and 200 atoms; the film is strained by −0.7% and −1.1% in the plane and +0.3% along its normal", "values": {"valence_offset_eV": -3.56, "conduction_offset_eV": -4.08, "work_of_separation_J_per_m2": 1.51, "shortest_distance_across_A": 1.97, "interface_dipole_eV": 2.76, "alignment": "staggered (type II), with the lower conduction edge in SnF₄ and the higher valence edge in PrScO₃"}, "standard_errors": {}, "definitions": {"valence_offset_eV": "The film's valence edge less the substrate's.", "conduction_offset_eV": "The film's conduction edge less the substrate's.", "work_of_separation_J_per_m2": "The energy to part the interface into two relaxed slabs, with the film still strained.", "shortest_distance_across_A": "The shortest distance between an atom of the substrate and one of the film.", "interface_dipole_eV": "How far joining raises the film's levels against the substrate's, from where a common vacuum level puts them."}, "search": ["the learned potential PET-MAD, with D3's dispersion, relaxed 30 placings of 3 pairs of endings, and has a work of separation of 1.11 J/m² for this one", "PrScO₃ ends, before relaxing and in one cell of its face, in O, Pr₂O₄ at 1.4 Å, Pr₂ at 1.7 Å, O₄ at 3.1 Å (the cut goes through a plane of O₄, and leaves it partly filled, with O)", "SnF₄ ends, before relaxing and in one cell of its face, in F, SnF₂ at 1.9 Å", "the potential has no spin, and was given La in place of Pr"], "other_endings": ["in the same DFT with PrScO₃ ending in O₃, Sc₄O at 0.5 Å, O₃ at 0.9 Å, Pr₂O₄ at 2.3 Å (the cut goes through a plane of O₄, and leaves it partly filled, with O₃), which ranks 0.89 J/m² behind: valence offset −4.98 eV, conduction offset −5.50 eV, dipole +1.69 eV and work of separation 0.63 J/m², with a bare ionisation energy of 5.91 eV for PrScO₃ and F–Sc nearest across (its joined cell's furthest atom, of O, moved 0.66 Å; less sure, for a field in a slab and charge in r²SCAN's own bands)", "in the same DFT with PrScO₃ ending in Pr₂O₂, O₄ at 1.6 Å, Sc₄O at 2.1 Å, O₃ at 2.5 Å (the cut goes through a plane of Pr₄O₄, and leaves it partly filled, with Pr₂O₂), which ranks 1.04 J/m² behind: valence offset −4.70 eV, conduction offset −5.22 eV, dipole +2.14 eV and work of separation 0.49 J/m², with a bare ionisation energy of 5.74 eV for PrScO₃ and F–Pr nearest across (its joined cell's furthest atom, of F, moved 0.55 Å; less sure, for charge in r²SCAN's own bands)"], "bonding": "shortest distance across 1.97 Å (Sn–O, the film's atom first); contacts within 1.17 times their covalent radii and 0.7 Å of both atoms' shortest: Sn–O 3.1 per nm² at 1.97–1.98 Å, F–Pr 10.8 per nm² at 2.54–2.73 Å", "structure": {"cell_A": [[8.038, 0.0, 0.0], [0.0, 8.071, 0.0], [0.0, 0.0, 53.76]], "symbols": "O O O Sc Sc Sc Sc O O O O Pr Pr O O O O Pr Pr O O O O Sc Sc Sc Sc O O O O Pr Pr O O O O Pr Pr O O O O Sc Sc Sc Sc O O O O Pr Pr O O O O Pr Pr O O O O Sc Sc Sc Sc O O O O Pr Pr O O O O Pr Pr O O O O Sc Sc Sc Sc O O O O Pr Pr O O O O Pr Pr O F Sn F F F F Sn F F F F Sn F F F F Sn F F F F Sn F F F F Sn F F F F Sn F F F F Sn F F F F Sn F F F F Sn F F F F Sn F F F F Sn F F F F Sn F F F F Sn F F F F Sn F F F F Sn F F F F Sn F F F F Sn F F F F Sn F F F F Sn F F F", "substrate_atoms": 100, "positions_from_the_learned_potential_A": [[4.13, 5.46, 7.13], [7.9, 5.45, 7.13], [2.01, 7.69, 7.17], [0.1, 3.51, 7.38], [8.02, 7.48, 7.27], [4.03, 7.48, 7.27], [3.92, 3.51, 7.38], [6.03, 7.51, 7.8], [4.25, 1.53, 7.5], [7.81, 1.53, 7.5], [2.01, 3.43, 7.79], [2.02, 5.55, 9.11], [2.01, 1.24, 9.07], [4.57, 3.71, 9.22], [7.49, 3.71, 9.22], [3.64, 7.23, 9.27], [0.37, 7.23, 9.27], [6.03, 1.5, 9.23], [6.03, 5.7, 9.29], [6.03, 7.76, 10.76], [3.55, 1.48, 10.9], [0.47, 1.47, 10.9], [2.01, 4.04, 10.93], [8.01, 7.55, 11.29], [8.0, 3.48, 11.25], [4.06, 3.48, 11.25], [4.04, 7.55, 11.29], [6.03, 2.9, 11.54], [4.43, 5.52, 11.61], [7.63, 5.52, 11.61], [2.01, 7.26, 11.82], [2.01, 1.36, 12.99], [2.01, 5.29, 13.11], [4.46, 7.99, 13.26], [7.6, 7.99, 13.26], [3.58, 3.15, 13.27], [0.44, 3.15, 13.27], [6.03, 5.85, 13.43], [6.03, 1.7, 13.54], [6.03, 3.87, 14.72], [3.58, 5.63, 14.88], [0.44, 5.63, 14.88], [2.01, 0.14, 15.01], [0.0, 3.62, 15.28], [0.0, 7.66, 15.28], [4.02, 7.66, 15.28], [4.02, 3.62, 15.28], [6.03, 7.1, 15.55], [4.46, 1.61, 15.68], [7.6, 1.61, 15.68], [2.01, 3.37, 15.85], [2.01, 5.54, 17.03], [2.01, 1.39, 17.14], [4.46, 4.09, 17.3], [7.6, 4.09, 17.3], [3.58, 7.32, 17.3], [0.44, 7.32, 17.3], [6.03, 1.95, 17.46], [6.03, 5.88, 17.57], [6.03, 8.05, 18.75], [3.58, 1.73, 18.92], [0.44, 1.73, 18.92], [2.01, 4.32, 19.04], [0.0, 7.79, 19.32], [0.0, 3.76, 19.32], [4.02, 3.76, 19.32], [4.02, 7.79, 19.32], [6.03, 3.2, 19.59], [4.46, 5.79, 19.72], [7.6, 5.79, 19.72], [2.01, 7.54, 19.88], [2.01, 1.68, 21.11], [2.01, 5.57, 21.23], [4.44, 0.19, 21.31], [7.61, 0.2, 21.31], [3.6, 3.43, 21.33], [0.43, 3.43, 21.33], [6.03, 6.03, 21.54], [6.02, 1.96, 21.66], [6.03, 4.08, 22.79], [3.61, 5.89, 22.91], [0.41, 5.89, 22.89], [2.01, 0.46, 23.04], [8.03, 3.91, 23.49], [0.01, 7.88, 23.35], [4.01, 7.88, 23.37], [4.03, 3.91, 23.5], [6.03, 7.35, 23.61], [4.45, 1.86, 23.83], [7.63, 1.86, 23.84], [2.01, 3.61, 24.04], [2.0, 5.75, 25.37], [2.0, 1.43, 25.23], [4.5, 4.46, 25.37], [7.61, 4.48, 25.36], [3.38, 7.6, 25.26], [0.61, 7.58, 25.26], [6.03, 2.28, 25.65], [6.04, 6.37, 25.79], [6.03, 0.36, 26.64], [4.02, 2.11, 46.63], [4.02, 2.1, 44.75], [6.03, 2.1, 44.77], [4.03, 0.09, 44.77], [0.0, 6.14, 42.86], [6.04, 0.09, 42.73], [6.04, 0.09, 40.84], [4.03, 0.09, 40.84], [6.04, 2.11, 40.84], [6.04, 0.09, 38.93], [4.03, 2.1, 38.93], [4.03, 2.11, 37.02], [6.04, 2.11, 37.02], [4.03, 0.09, 37.02], [0.01, 6.14, 35.12], [6.04, 0.09, 35.11], [6.04, 0.09, 33.21], [4.03, 0.09, 33.21], [6.04, 2.11, 33.21], [6.03, 0.05, 31.29], [4.16, 2.1, 31.2], [4.03, 2.1, 29.31], [6.03, 2.37, 28.9], [4.17, 0.08, 29.22], [0.2, 6.1, 27.56], [8.04, 2.11, 46.63], [0.01, 2.1, 44.75], [2.01, 2.1, 44.77], [0.01, 0.09, 44.77], [4.02, 6.14, 42.86], [2.02, 0.09, 42.73], [2.02, 0.09, 40.84], [0.01, 0.09, 40.84], [2.02, 2.11, 40.84], [2.02, 0.09, 38.93], [0.01, 2.1, 38.93], [0.01, 2.11, 37.02], [2.02, 2.11, 37.02], [0.01, 0.09, 37.02], [4.03, 6.14, 35.12], [2.02, 0.09, 35.11], [2.02, 0.09, 33.21], [0.01, 0.09, 33.21], [2.02, 2.11, 33.21], [2.02, 0.08, 31.3], [7.91, 2.1, 31.2], [8.03, 2.1, 29.31], [2.01, 1.94, 29.37], [7.88, 0.08, 29.22], [3.83, 6.1, 27.55], [4.02, 6.14, 46.63], [4.02, 6.14, 44.75], [6.03, 6.14, 44.77], [4.03, 4.12, 44.77], [0.0, 2.11, 42.86], [6.04, 4.12, 42.73], [6.04, 4.12, 40.84], [4.03, 4.12, 40.84], [6.04, 6.14, 40.84], [6.04, 4.12, 38.93], [4.03, 6.14, 38.93], [4.03, 6.14, 37.02], [6.04, 6.14, 37.02], [4.03, 4.12, 37.02], [0.01, 2.11, 35.12], [6.04, 4.12, 35.11], [6.04, 4.12, 33.21], [4.03, 4.12, 33.21], [6.04, 6.14, 33.21], [6.03, 4.16, 31.29], [4.08, 6.14, 31.36], [4.03, 6.15, 29.48], [6.03, 5.98, 29.06], [3.9, 4.13, 29.27], [0.31, 2.17, 27.37], [8.04, 6.14, 46.63], [0.01, 6.14, 44.75], [2.01, 6.14, 44.77], [0.01, 4.12, 44.77], [4.02, 2.11, 42.86], [2.02, 4.12, 42.73], [2.02, 4.12, 40.84], [0.01, 4.12, 40.84], [2.02, 6.14, 40.84], [2.02, 4.12, 38.93], [0.01, 6.14, 38.93], [0.01, 6.14, 37.02], [2.02, 6.14, 37.02], [0.01, 4.12, 37.02], [4.03, 2.11, 35.12], [2.02, 4.12, 35.11], [2.02, 4.12, 33.21], [0.01, 4.12, 33.21], [2.02, 6.14, 33.21], [2.01, 4.12, 31.29], [7.98, 6.15, 31.37], [8.03, 6.15, 29.49], [2.01, 6.28, 29.42], [0.12, 4.13, 29.26], [3.71, 2.18, 27.37]], "relaxed_positions_A": [[4.13, 5.46, 7.13], [7.9, 5.45, 7.13], [2.01, 7.69, 7.17], [0.1, 3.51, 7.38], [8.02, 7.48, 7.27], [4.03, 7.48, 7.27], [3.92, 3.51, 7.38], [6.03, 7.51, 7.8], [4.25, 1.53, 7.5], [7.81, 1.53, 7.5], [2.01, 3.43, 7.79], [2.02, 5.55, 9.11], [2.01, 1.24, 9.07], [4.57, 3.71, 9.22], [7.49, 3.71, 9.22], [3.64, 7.23, 9.27], [0.37, 7.23, 9.27], [6.03, 1.5, 9.23], [6.03, 5.7, 9.29], [6.03, 7.76, 10.76], [3.55, 1.48, 10.9], [0.47, 1.47, 10.9], [2.01, 4.04, 10.93], [8.01, 7.55, 11.29], [8.0, 3.48, 11.25], [4.06, 3.48, 11.25], [4.04, 7.55, 11.29], [6.03, 2.9, 11.54], [4.43, 5.52, 11.61], [7.63, 5.52, 11.61], [2.01, 7.26, 11.82], [2.01, 1.36, 12.99], [2.01, 5.29, 13.11], [4.46, 7.99, 13.26], [7.6, 7.99, 13.26], [3.58, 3.15, 13.27], [0.44, 3.15, 13.27], [6.03, 5.85, 13.43], [6.03, 1.7, 13.54], [6.03, 3.87, 14.72], [3.58, 5.63, 14.88], [0.44, 5.63, 14.88], [2.01, 0.14, 15.01], [0.0, 3.62, 15.28], [0.0, 7.66, 15.28], [4.02, 7.66, 15.28], [4.02, 3.62, 15.28], [6.03, 7.1, 15.55], [4.46, 1.61, 15.68], [7.6, 1.61, 15.68], [2.01, 3.37, 15.85], [2.01, 5.54, 17.03], [2.01, 1.39, 17.14], [4.46, 4.09, 17.3], [7.6, 4.09, 17.3], [3.58, 7.32, 17.3], [0.44, 7.32, 17.3], [6.03, 1.95, 17.46], [6.03, 5.88, 17.57], [6.03, 8.05, 18.75], [3.58, 1.73, 18.92], [0.44, 1.73, 18.92], [2.01, 4.32, 19.04], [0.0, 7.79, 19.32], [0.0, 3.76, 19.32], [4.02, 3.76, 19.32], [4.02, 7.79, 19.32], [6.03, 3.2, 19.59], [4.46, 5.79, 19.72], [7.6, 5.79, 19.72], [2.01, 7.54, 19.88], [2.0, 1.64, 21.04], [2.01, 5.57, 21.16], [4.47, 0.18, 21.33], [7.61, 0.18, 21.34], [3.56, 3.43, 21.34], [0.45, 3.44, 21.34], [6.03, 6.11, 21.49], [6.04, 1.99, 21.62], [6.02, 4.13, 22.74], [3.52, 5.9, 22.98], [0.51, 5.9, 23.0], [2.02, 0.49, 23.08], [8.06, 3.89, 23.38], [-0.01, 7.94, 23.38], [4.04, 7.94, 23.35], [3.99, 3.87, 23.36], [6.03, 7.31, 23.64], [4.5, 1.89, 23.82], [7.56, 1.9, 23.81], [2.0, 3.59, 24.08], [2.03, 5.85, 25.07], [2.04, 1.46, 25.26], [4.55, 4.4, 25.26], [7.44, 4.41, 25.27], [3.55, 7.62, 25.29], [0.55, 7.65, 25.31], [6.04, 2.58, 25.57], [5.96, 6.14, 25.64], [6.24, 1.32, 28.55], [3.99, 1.99, 46.41], [4.0, 1.99, 44.53], [6.01, 1.99, 44.55], [4.0, -0.03, 44.55], [-0.02, 6.03, 42.64], [6.01, -0.02, 42.51], [6.01, -0.03, 40.62], [4.0, -0.03, 40.62], [6.01, 1.99, 40.62], [6.01, -0.03, 38.72], [4.0, 1.99, 38.71], [4.0, 1.99, 36.81], [6.01, 1.99, 36.81], [4.0, -0.03, 36.81], [-0.02, 6.03, 34.9], [6.01, -0.03, 34.9], [6.01, -0.03, 32.99], [4.0, -0.03, 32.99], [6.01, 1.99, 32.99], [6.03, -0.07, 31.1], [4.2, 2.05, 30.77], [4.53, 2.23, 28.89], [5.63, 3.65, 27.84], [3.87, 0.03, 29.02], [-0.21, 5.99, 27.38], [8.01, 1.99, 46.41], [-0.02, 1.99, 44.53], [1.99, 1.99, 44.55], [-0.02, -0.03, 44.55], [4.0, 6.03, 42.64], [1.99, -0.02, 42.51], [1.99, -0.03, 40.62], [-0.02, -0.03, 40.62], [1.99, 1.99, 40.62], [1.99, -0.03, 38.72], [-0.02, 1.99, 38.71], [-0.02, 1.99, 36.81], [1.99, 1.99, 36.81], [-0.02, -0.03, 36.81], [4.0, 6.03, 34.9], [1.99, -0.03, 34.9], [1.99, -0.03, 32.99], [-0.02, -0.03, 32.99], [1.99, 1.99, 32.99], [2.02, -0.06, 31.11], [8.0, 1.95, 30.93], [8.07, 1.88, 29.01], [2.01, 2.04, 28.93], [8.4, -0.16, 29.04], [4.07, 6.02, 27.38], [3.99, 6.03, 46.41], [4.0, 6.03, 44.53], [6.01, 6.03, 44.55], [4.0, 4.01, 44.55], [-0.02, 2.0, 42.64], [6.01, 4.01, 42.51], [6.01, 4.01, 40.62], [4.0, 4.01, 40.62], [6.01, 6.03, 40.62], [6.01, 4.01, 38.72], [4.0, 6.03, 38.71], [4.0, 6.03, 36.81], [6.01, 6.03, 36.81], [4.0, 4.01, 36.81], [-0.02, 1.99, 34.9], [6.01, 4.01, 34.9], [6.01, 4.01, 32.99], [4.0, 4.01, 32.99], [6.01, 6.03, 32.99], [6.03, 4.05, 31.09], [3.97, 6.08, 31.19], [3.95, 6.15, 29.31], [5.99, 6.14, 29.2], [3.72, 4.13, 29.27], [0.28, 2.09, 27.0], [8.01, 6.03, 46.41], [-0.02, 6.03, 44.53], [1.99, 6.03, 44.55], [-0.02, 4.01, 44.55], [4.0, 2.0, 42.64], [1.99, 4.01, 42.51], [1.99, 4.01, 40.62], [-0.02, 4.01, 40.62], [1.99, 6.03, 40.62], [1.99, 4.01, 38.72], [-0.02, 6.03, 38.71], [-0.02, 6.03, 36.81], [1.99, 6.03, 36.81], [-0.02, 4.01, 36.81], [4.0, 1.99, 34.9], [1.99, 4.01, 34.9], [1.99, 4.01, 32.99], [-0.02, 4.01, 32.99], [1.99, 6.03, 32.99], [1.94, 4.05, 31.11], [8.03, 6.02, 31.18], [8.0, 5.97, 29.3], [1.96, 5.94, 28.98], [0.0, 3.98, 29.09], [3.84, 1.95, 27.04]], "largest_force_eV_per_A": 0.069}, "notes_on_the_results": {"warnings": ["PrScO₃'s bare levels, and so the dipole, are those of its partly filled plane, and may be far from a real surface's. So may the line-up, where the crystals hardly bond.", "The joined cell has rearranged, moving an atom of O in PrScO₃ by 2.0 Å and an atom of F in SnF₄ by 2.2 Å, and another search could end elsewhere.", "The crystals have begun to react or mix, and the values include that. These atoms have lost at least half of their shortest bonds to their own crystal, and are bonded to the other: 1 O of PrScO₃ (from Pr to Sn) and 1 F of SnF₄ (from Sn to Pr)."]}, "run_times": ["structure search with the learned potential PET-MAD and D3 (200 atoms): 1,094 s on 16 vCPUs (AMD EPYC).", "r²SCAN+rVV10 potentials and edges of a bulk crystal in our DFT code, 2 runs (5 to 20 atoms): 5 to 6 s each on 16 vCPUs (AMD EPYC).", "HSE06 band edges of a bulk crystal in our DFT code (20 atoms): 122 s on 60 vCPUs (AMD EPYC).", "HSE06 band edges of a bulk crystal in our DFT code (5 atoms): 6 s on 16 vCPUs (AMD EPYC).", "r²SCAN+rVV10 relaxation of a slab in our DFT code, 7 runs (100 to 200 atoms): 59 to 1,033 s each on 16 vCPUs (AMD EPYC).", "r²SCAN+rVV10 single point of a slab in our DFT code, 3 runs (200 atoms): 232 to 255 s each on 60 vCPUs (Intel Xeon).", "r²SCAN+rVV10 single point of a slab in our DFT code, 4 runs (100 atoms): 58 to 90 s each on 16 vCPUs (AMD EPYC)."]}